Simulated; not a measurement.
{"material": "R-3c CaCO₃(0001) on Fm-3m Xe(111)", "family": "junctions of semiconductors and insulators", "design": {"substrate": "Xe", "film": "CaCO3", "fit": 1}, "method": "One abrupt interface between two stoichiometric slabs in vacuum, at 0 K, with the film strained to the substrate. Indices are on the axes of each space group's standard setting. Each crystal was relaxed beforehand in r²SCAN+rVV10 in VASP. The learned potential PET-MAD ranked its faces and endings, and with D3 chose the arrangement, and but for magnetic metals and some other magnets set the film's thinning and inner displacements and each slab's far face, which DFT holds as they are. r²SCAN+rVV10 in our DFT code (PAW, 480 eV, dipole correction) relaxed up to 6 Å on each side of the interface, and the same atoms of each slab alone, for up to three pairs of endings. The values are those of the pair with the highest work of separation less the cost of its two cuts, which is the potential's less what the bare slabs gain in DFT. Band edges are those of the unstrained bulk crystals in HSE06, plus any spin–orbit shift from r²SCAN in VASP, lined up by the atoms' potentials in each slab's middle, and followed to the interface along any field there.", "check_against_measurements": {"summary": "The valence offsets were compared with published measurements on 103 pairs, whatever face was measured, and the conduction offsets on 40, many of them derived from measured gaps. They were 0.91 and 0.93 eV off (root mean square). Half of the valence offsets were within 0.38 eV, but 19 missed by over 1 eV, and the worst by 3.9 eV. Sorted afterwards, those with a face that is said to be made neutral by a partly filled plane, or with a warning of a field, did no better than predicting no change, and those with a gap of over 6 eV were about 1.2 eV off. The work and the dipole are unchecked. About a fifth of the library was added after this comparison: most of its magnets, ordered alloys and semimetals, every crystal of over 24 atoms, and those with Pr, Nd or a noble gas.", "properties": {"valence offset": {"bar": "missed, with a mean error in a change of 0.92 eV, against a bar of 0.35 and 1.76 for predicting no change", "least_change_taken_as_resolved": "0.95 eV"}, "conduction offset": {"bar": "missed, with a mean error in a change of 0.70 eV, against a bar of 0.35 and 1.42 for predicting no change", "least_change_taken_as_resolved": "0.95 eV"}}}, "known_limit": "Our DFT code often warns that a k-mesh, which is shifted off Γ, lacks the crystal's symmetry. For 107 bulk crystals with that warning, the HSE06 gaps were within 0.1 eV of VASP's. Its effect on the slabs is untested.", "warnings": ["Nothing tests how far the two crystals would react in time, or whether this interface could be grown. Other faces, endings or oxygen contents can give very different values."], "caution": "Some of these results are doubtful; see the notes after them.", "substrate": {"formula": "Xe", "space_group": "Fm-3m", "lattice_lengths_A": [6.121, 6.121, 6.121], "face": "(111)", "cells_in_the_ending": 1, "outer_planes_before_relaxing": "Xe, Xe at 3.5 Å", "hse06_gap_eV": 6.97, "r2scan_rvv10_gap_without_spin_orbit_coupling_eV": 6.83, "spin_orbit_coupling_included": true, "bare_ionisation_energy_eV": 7.96, "bare_electron_affinity_eV": 0.99}, "film": {"formula": "CaCO3", "space_group": "R-3c", "lattice_lengths_A": [5.006, 5.006, 16.782], "face": "(0001)", "cells_in_the_ending": 2, "outer_planes_before_relaxing": "CO₃, Ca₂ at 1.4 Å, C₂O₆ at 2.8 Å", "on_the_relaxed_bare_face": "each element's outermost atom lies at a depth of 0.0 Å for O, 0.1 Å for C and 1.0 Å for Ca", "note": "The lattice lengths are the unstrained crystal's, and the bare levels the strained film's.", "hse06_gap_eV": 7.13, "r2scan_rvv10_gap_without_spin_orbit_coupling_eV": 5.76, "spin_orbit_coupling_included": false, "bare_ionisation_energy_eV": 7.4, "bare_electron_affinity_eV": 0.26}, "fit": "6 cells of CaCO₃(0001) on 8 of Xe(111), with [1-100] along [10-1], in 129.8 Å² and 258 atoms; the film is strained by −0.2% and −0.2% in the plane and +0.0% along its normal", "values": {"valence_offset_eV": 0.81, "conduction_offset_eV": 0.97, "work_of_separation_J_per_m2": 0.13, "shortest_distance_across_A": 3.46, "interface_dipole_eV": 0.24, "alignment": "staggered (type II), with the lower conduction edge in Xe and the higher valence edge in CaCO₃"}, "standard_errors": {}, "definitions": {"valence_offset_eV": "The film's valence edge less the substrate's.", "conduction_offset_eV": "The film's conduction edge less the substrate's.", "work_of_separation_J_per_m2": "The energy to part the interface into two relaxed slabs, with the film still strained.", "shortest_distance_across_A": "The shortest distance between an atom of the substrate and one of the film.", "interface_dipole_eV": "How far joining raises the film's levels against the substrate's, from where a common vacuum level puts them."}, "search": ["the learned potential PET-MAD, with D3's dispersion, relaxed 32 placings of 2 pairs of endings, and has a work of separation of 0.07 J/m² for this one", "CaCO₃(0001) is made neutral by a partly filled outer plane, and ends, before relaxing and in 2 cells of its face, in CO₃, Ca₂ at 1.4 Å, C₂O₆ at 2.8 Å"], "other_endings": ["in the same DFT with CaCO₃ ending in Ca, C₂O₆ at 1.4 Å, Ca₂ at 2.8 Å, which ranks 0.05 J/m² behind: valence offset +2.19 eV, conduction offset +2.36 eV, dipole +0.06 eV and work of separation 0.18 J/m², with a bare ionisation energy of 5.82 eV for CaCO₃ and O–Xe nearest across (its joined cell's furthest atom, of O, moved 1.54 Å; less sure, for a rearranged joined cell and a rearranged bare slab)"], "bonding": "shortest distance across 3.46 Å (O–Xe, the film's atom first); contacts within 1.17 times their covalent radii and 0.7 Å of both atoms' shortest: none", "structure": {"cell_A": [[8.656, 0.0, 0.0], [0.0, 14.993, 0.0], [0.0, 0.0, 53.76]], "symbols": "Xe Xe Xe Xe Xe Xe Xe Xe Xe Xe Xe Xe Xe Xe Xe Xe Xe Xe Xe Xe Xe Xe Xe Xe Xe Xe Xe Xe Xe Xe Xe Xe Xe Xe Xe Xe Xe Xe Xe Xe Xe Xe Xe Xe Xe Xe Xe Xe C O O O Ca Ca C O O O C O O O Ca Ca C O O O C O O O Ca Ca C O O O C O O O Ca Ca C O O O C O O O Ca Ca C O O O C O O O Ca Ca C O O O C O O O Ca Ca O O C O C O O O Ca Ca C O O O C O O O Ca Ca C O O O C O O O Ca Ca C O O O C O O O Ca Ca C O O O C O O O Ca Ca C O O O C O O O Ca Ca C O O O C O O O Ca Ca O O C O C O O O Ca Ca C O O O C O O O Ca Ca C O O O C O O O Ca Ca C O O O C O O O Ca Ca C O O O C O O O Ca Ca C O O O C O O O Ca Ca C O O O C O O O Ca Ca O O C O", "substrate_atoms": 48, "positions_from_the_learned_potential_A": [[2.16, 1.24, 6.7], [8.64, 2.5, 10.32], [6.49, 3.75, 13.93], [2.16, 1.25, 17.46], [0.03, 2.56, 21.02], [0.04, 0.13, 24.59], [6.48, 1.24, 6.7], [4.32, 2.5, 10.32], [2.16, 3.75, 13.93], [6.49, 1.25, 17.46], [4.4, 2.53, 21.04], [4.4, 0.07, 24.84], [4.32, 4.99, 6.7], [2.15, 6.25, 10.32], [0.0, 7.5, 13.93], [4.33, 5.0, 17.46], [2.23, 6.33, 21.0], [2.27, 3.84, 24.44], [2.16, 8.74, 6.7], [8.64, 9.99, 10.32], [6.49, 11.24, 13.93], [2.16, 8.75, 17.46], [0.04, 10.09, 21.09], [0.11, 7.55, 24.53], [8.65, 4.99, 6.7], [6.48, 6.25, 10.32], [4.33, 7.5, 13.93], [0.0, 5.0, 17.46], [6.53, 6.31, 21.07], [6.57, 3.86, 24.86], [6.48, 8.74, 6.7], [4.32, 9.99, 10.32], [2.16, 11.24, 13.93], [6.49, 8.75, 17.46], [4.39, 10.05, 21.13], [4.46, 7.67, 24.9], [4.32, 12.49, 6.7], [2.15, 13.74, 10.32], [0.0, 14.99, 13.93], [4.33, 12.49, 17.46], [2.23, 13.82, 21.09], [2.29, 11.33, 24.69], [8.65, 12.49, 6.7], [6.48, 13.74, 10.32], [4.33, 14.99, 13.93], [0.0, 12.49, 17.46], [6.54, 13.78, 21.09], [6.71, 11.39, 25.41], [8.42, 1.87, 46.96], [7.17, 2.08, 47.06], [0.6, 2.86, 46.95], [0.24, 5.68, 46.77], [7.29, 4.19, 46.0], [2.17, 1.65, 45.75], [1.18, 4.17, 44.28], [4.27, 6.07, 44.8], [2.3, 3.56, 44.48], [5.52, 2.93, 44.62], [5.43, 1.64, 44.63], [0.07, 3.53, 44.27], [6.47, 5.9, 44.45], [1.19, 5.44, 44.11], [4.11, 4.23, 43.14], [8.23, 1.67, 43.0], [6.89, 4.19, 41.63], [3.67, 2.36, 41.62], [5.79, 4.84, 41.64], [2.56, 5.4, 41.63], [2.56, 1.7, 41.63], [7.99, 4.86, 41.62], [1.46, 2.34, 41.64], [6.89, 2.9, 41.63], [5.45, 1.69, 40.24], [1.12, 4.19, 40.24], [8.33, 1.7, 38.83], [2.9, 3.54, 38.84], [0.78, 6.04, 38.83], [4.02, 5.49, 38.83], [4.0, 4.2, 38.83], [7.23, 6.04, 38.84], [5.1, 3.55, 38.83], [8.35, 2.99, 38.83], [2.56, 1.7, 37.44], [6.89, 4.2, 37.44], [5.45, 1.7, 36.04], [2.22, 4.86, 36.03], [4.34, 2.34, 36.04], [1.12, 2.9, 36.04], [1.12, 4.19, 36.04], [6.55, 2.36, 36.03], [0.02, 4.84, 36.04], [5.44, 5.4, 36.04], [4.01, 4.19, 34.64], [8.34, 1.69, 34.64], [6.84, 4.2, 33.17], [1.47, 6.05, 33.33], [7.98, 3.59, 33.22], [2.61, 2.96, 33.27], [2.58, 1.68, 33.27], [5.74, 3.53, 33.07], [3.68, 6.02, 33.24], [6.79, 5.48, 33.24], [1.24, 4.23, 31.93], [5.32, 1.62, 31.69], [4.03, 4.25, 30.23], [0.73, 2.36, 30.65], [3.02, 5.0, 30.48], [8.28, 5.43, 30.78], [8.28, 1.71, 30.62], [5.18, 4.81, 30.01], [7.17, 2.31, 30.37], [3.93, 2.96, 30.23], [2.17, 6.7, 28.89], [7.28, 4.24, 29.13], [0.26, 3.04, 27.95], [0.52, 5.24, 28.08], [1.05, 4.07, 27.94], [2.31, 3.92, 27.91], [8.42, 11.87, 46.96], [7.17, 12.07, 47.06], [0.6, 12.86, 46.95], [0.24, 0.68, 46.77], [7.29, 14.18, 46.0], [2.17, 11.64, 45.75], [1.18, 14.17, 44.28], [4.27, 1.07, 44.8], [2.3, 13.56, 44.48], [5.52, 12.92, 44.62], [5.43, 11.64, 44.63], [0.07, 13.53, 44.27], [6.47, 0.9, 44.45], [1.19, 0.45, 44.11], [4.11, 14.23, 43.14], [8.23, 11.66, 43.0], [6.89, 14.19, 41.63], [3.67, 12.35, 41.62], [5.79, 14.83, 41.64], [2.56, 0.41, 41.63], [2.56, 11.69, 41.63], [7.99, 14.85, 41.62], [1.46, 12.34, 41.64], [6.89, 12.9, 41.63], [5.45, 11.69, 40.24], [1.12, 14.19, 40.24], [8.33, 11.7, 38.83], [2.9, 13.54, 38.84], [0.78, 1.05, 38.83], [4.02, 0.49, 38.83], [4.0, 14.19, 38.83], [7.23, 1.04, 38.84], [5.1, 13.54, 38.83], [8.35, 12.98, 38.83], [2.56, 11.69, 37.44], [6.89, 14.19, 37.44], [5.45, 11.69, 36.04], [2.22, 14.85, 36.03], [4.34, 12.34, 36.04], [1.12, 12.9, 36.04], [1.12, 14.19, 36.04], [6.55, 12.35, 36.03], [0.02, 14.83, 36.04], [5.44, 0.41, 36.04], [4.01, 14.19, 34.64], [8.34, 11.69, 34.64], [6.85, 14.2, 33.18], [1.46, 1.06, 33.32], [7.98, 13.59, 33.22], [2.62, 12.96, 33.26], [2.58, 11.68, 33.26], [5.75, 13.52, 33.07], [3.68, 1.01, 33.22], [6.79, 0.49, 33.25], [1.26, 14.24, 31.92], [5.31, 11.63, 31.69], [4.04, 14.24, 30.21], [0.7, 12.42, 30.6], [3.02, 0.01, 30.43], [8.27, 0.44, 30.8], [8.29, 11.71, 30.59], [5.19, 14.79, 30.0], [7.15, 12.25, 30.34], [3.92, 12.96, 30.22], [2.19, 1.75, 28.91], [7.32, 14.22, 29.14], [0.25, 13.05, 27.89], [0.6, 0.22, 28.15], [1.08, 14.03, 27.91], [2.33, 13.83, 27.81], [8.42, 6.87, 46.96], [7.17, 7.08, 47.06], [0.6, 7.86, 46.95], [0.24, 10.68, 46.77], [7.29, 9.18, 46.0], [2.17, 6.64, 45.75], [1.18, 9.17, 44.28], [4.27, 11.06, 44.8], [2.3, 8.56, 44.48], [5.52, 7.92, 44.62], [5.43, 6.64, 44.63], [0.07, 8.53, 44.27], [6.47, 10.9, 44.45], [1.19, 10.44, 44.11], [4.11, 9.23, 43.14], [8.23, 6.67, 43.0], [6.89, 9.19, 41.63], [3.67, 7.36, 41.62], [5.79, 9.84, 41.64], [2.56, 10.4, 41.63], [2.56, 6.69, 41.63], [7.99, 9.85, 41.62], [1.46, 7.34, 41.64], [6.89, 7.9, 41.63], [5.45, 6.69, 40.24], [1.12, 9.19, 40.24], [8.33, 6.7, 38.83], [2.9, 8.54, 38.84], [0.78, 11.04, 38.83], [4.02, 10.49, 38.83], [4.0, 9.2, 38.83], [7.23, 11.04, 38.84], [5.1, 8.54, 38.83], [8.35, 7.99, 38.83], [2.56, 6.7, 37.44], [6.89, 9.19, 37.44], [5.45, 6.69, 36.04], [2.22, 9.85, 36.03], [4.34, 7.34, 36.04], [1.12, 7.9, 36.04], [1.12, 9.19, 36.04], [6.55, 7.36, 36.03], [0.02, 9.84, 36.04], [5.44, 10.4, 36.04], [4.01, 9.19, 34.64], [8.34, 6.69, 34.64], [6.85, 9.2, 33.18], [1.45, 11.07, 33.3], [7.98, 8.6, 33.23], [2.61, 7.96, 33.28], [2.58, 6.67, 33.29], [5.75, 8.53, 33.08], [3.66, 11.0, 33.21], [6.79, 10.49, 33.23], [1.26, 9.21, 31.93], [5.31, 6.63, 31.69], [4.02, 9.23, 30.21], [0.74, 7.34, 30.67], [2.99, 9.99, 30.42], [8.34, 10.45, 30.8], [8.29, 6.7, 30.62], [5.17, 9.8, 30.03], [7.18, 7.31, 30.4], [3.91, 7.95, 30.22], [2.18, 11.72, 28.89], [7.3, 9.26, 29.16], [0.22, 8.03, 28.0], [0.58, 10.22, 28.1], [1.05, 9.02, 27.93], [2.3, 8.81, 27.81]], "relaxed_positions_A": [[2.16, 1.24, 6.7], [8.64, 2.5, 10.32], [6.49, 3.75, 13.93], [2.16, 1.25, 17.46], [0.03, 2.55, 21.05], [0.03, 0.09, 24.61], [6.48, 1.24, 6.7], [4.32, 2.5, 10.32], [2.16, 3.75, 13.93], [6.49, 1.25, 17.46], [4.42, 2.51, 21.07], [4.39, 0.12, 24.94], [4.32, 4.99, 6.7], [2.15, 6.25, 10.32], [0.0, 7.5, 13.93], [4.33, 5.0, 17.46], [2.23, 6.32, 21.02], [2.19, 3.84, 24.44], [2.16, 8.74, 6.7], [8.64, 9.99, 10.32], [6.49, 11.24, 13.93], [2.16, 8.75, 17.46], [0.05, 10.09, 21.14], [0.12, 7.55, 24.58], [8.65, 4.99, 6.7], [6.48, 6.25, 10.32], [4.33, 7.5, 13.93], [0.0, 5.0, 17.46], [6.53, 6.28, 21.12], [6.56, 3.84, 25.19], [6.48, 8.74, 6.7], [4.32, 9.99, 10.32], [2.16, 11.24, 13.93], [6.49, 8.75, 17.46], [4.39, 10.04, 21.23], [4.42, 7.58, 25.03], [4.32, 12.49, 6.7], [2.15, 13.74, 10.32], [0.0, 14.99, 13.93], [4.33, 12.49, 17.46], [2.23, 13.81, 21.13], [2.25, 11.35, 24.94], [8.65, 12.49, 6.7], [6.48, 13.74, 10.32], [4.33, 14.99, 13.93], [0.0, 12.49, 17.46], [6.53, 13.76, 21.14], [6.62, 11.27, 25.77], [8.42, 1.87, 46.89], [7.17, 2.08, 46.98], [0.6, 2.86, 46.87], [0.24, 5.68, 46.7], [7.29, 4.18, 45.93], [2.18, 1.64, 45.67], [1.18, 4.17, 44.2], [4.28, 6.06, 44.72], [2.3, 3.56, 44.4], [5.52, 2.92, 44.54], [5.43, 1.64, 44.56], [0.08, 3.53, 44.19], [6.47, 5.9, 44.37], [1.19, 5.44, 44.03], [4.11, 4.23, 43.07], [8.23, 1.66, 42.92], [6.9, 4.19, 41.56], [3.67, 2.35, 41.55], [5.79, 4.84, 41.56], [2.56, 5.4, 41.56], [2.57, 1.69, 41.56], [8.0, 4.85, 41.55], [1.46, 2.34, 41.56], [6.89, 2.9, 41.56], [5.45, 1.69, 40.16], [1.13, 4.19, 40.16], [8.33, 1.7, 38.76], [2.9, 3.54, 38.76], [0.78, 6.04, 38.75], [4.02, 5.48, 38.75], [4.01, 4.19, 38.76], [7.23, 6.04, 38.76], [5.11, 3.54, 38.75], [8.35, 2.99, 38.75], [2.56, 1.69, 37.36], [6.89, 4.19, 37.36], [5.45, 1.69, 35.96], [2.23, 4.85, 35.95], [4.35, 2.34, 35.97], [1.12, 2.9, 35.96], [1.13, 4.19, 35.96], [6.55, 2.35, 35.95], [0.02, 4.84, 35.97], [5.45, 5.4, 35.96], [4.01, 4.19, 34.56], [8.34, 1.69, 34.56], [6.84, 4.21, 33.1], [1.49, 6.01, 33.3], [7.97, 3.59, 33.16], [2.57, 2.96, 33.22], [2.59, 1.68, 33.23], [5.74, 3.54, 32.99], [3.71, 6.05, 33.2], [6.8, 5.49, 33.17], [1.22, 4.23, 31.86], [5.33, 1.62, 31.62], [4.03, 4.24, 30.2], [0.75, 2.31, 30.63], [3.03, 5.01, 30.48], [8.23, 5.39, 30.69], [8.28, 1.68, 30.56], [5.18, 4.8, 29.95], [7.19, 2.31, 30.29], [3.91, 2.96, 30.2], [2.19, 6.71, 28.85], [7.27, 4.22, 29.01], [0.36, 3.05, 27.93], [0.52, 5.26, 28.02], [1.1, 4.11, 27.91], [2.38, 4.0, 27.89], [8.42, 11.87, 46.89], [7.17, 12.07, 46.98], [0.6, 12.85, 46.87], [0.24, 0.68, 46.7], [7.29, 14.18, 45.93], [2.18, 11.64, 45.67], [1.18, 14.17, 44.2], [4.28, 1.07, 44.72], [2.3, 13.55, 44.4], [5.52, 12.92, 44.54], [5.43, 11.64, 44.56], [0.08, 13.52, 44.19], [6.47, 0.9, 44.37], [1.19, 0.44, 44.03], [4.11, 14.22, 43.07], [8.23, 11.66, 42.92], [6.9, 14.19, 41.56], [3.67, 12.35, 41.55], [5.79, 14.83, 41.56], [2.56, 0.4, 41.56], [2.57, 11.69, 41.56], [8.0, 14.85, 41.55], [1.46, 12.33, 41.56], [6.89, 12.9, 41.56], [5.45, 11.69, 40.16], [1.13, 14.19, 40.16], [8.33, 11.69, 38.76], [2.9, 13.53, 38.76], [0.78, 1.04, 38.75], [4.02, 0.49, 38.75], [4.01, 14.19, 38.76], [7.23, 1.04, 38.76], [5.11, 13.54, 38.75], [8.35, 12.98, 38.75], [2.56, 11.69, 37.36], [6.89, 14.19, 37.36], [5.45, 11.69, 35.96], [2.23, 14.85, 35.95], [4.35, 12.33, 35.97], [1.12, 12.9, 35.96], [1.13, 14.19, 35.96], [6.55, 12.35, 35.95], [0.02, 14.83, 35.97], [5.45, 0.4, 35.96], [4.01, 14.19, 34.56], [8.34, 11.69, 34.56], [6.84, 14.2, 33.11], [1.48, 1.03, 33.28], [7.98, 13.59, 33.16], [2.59, 12.95, 33.22], [2.58, 11.67, 33.22], [5.74, 13.52, 32.99], [3.7, 1.05, 33.19], [6.78, 0.49, 33.2], [1.24, 14.22, 31.86], [5.32, 11.62, 31.62], [4.03, 14.24, 30.18], [0.73, 12.35, 30.59], [3.02, 0.01, 30.43], [8.24, 0.42, 30.75], [8.29, 11.68, 30.54], [5.19, 14.78, 29.96], [7.17, 12.27, 30.27], [3.9, 12.96, 30.19], [2.22, 1.77, 28.87], [7.3, 14.22, 29.07], [0.32, 13.06, 27.9], [0.59, 0.26, 28.13], [1.11, 14.09, 27.92], [2.38, 13.93, 27.81], [8.42, 6.87, 46.89], [7.17, 7.07, 46.98], [0.6, 7.86, 46.87], [0.24, 10.67, 46.7], [7.29, 9.18, 45.93], [2.18, 6.64, 45.67], [1.18, 9.17, 44.2], [4.28, 11.06, 44.72], [2.3, 8.56, 44.4], [5.52, 7.92, 44.54], [5.43, 6.64, 44.56], [0.08, 8.53, 44.19], [6.47, 10.89, 44.37], [1.19, 10.44, 44.03], [4.11, 9.22, 43.07], [8.23, 6.66, 42.92], [6.9, 9.19, 41.56], [3.67, 7.35, 41.55], [5.79, 9.83, 41.56], [2.56, 10.4, 41.56], [2.57, 6.69, 41.56], [8.0, 9.85, 41.55], [1.46, 7.33, 41.56], [6.89, 7.9, 41.56], [5.45, 6.69, 40.16], [1.13, 9.19, 40.16], [8.33, 6.69, 38.76], [2.9, 8.54, 38.76], [0.78, 11.04, 38.75], [4.02, 10.48, 38.75], [4.01, 9.19, 38.76], [7.23, 11.04, 38.76], [5.11, 8.54, 38.75], [8.35, 7.98, 38.75], [2.56, 6.69, 37.36], [6.89, 9.19, 37.36], [5.45, 6.69, 35.96], [2.23, 9.85, 35.95], [4.35, 7.33, 35.97], [1.12, 7.9, 35.96], [1.13, 9.19, 35.96], [6.55, 7.35, 35.95], [0.02, 9.83, 35.97], [5.45, 10.4, 35.96], [4.01, 9.19, 34.56], [8.34, 6.69, 34.56], [6.84, 9.2, 33.11], [1.47, 11.03, 33.26], [7.98, 8.6, 33.17], [2.57, 7.96, 33.24], [2.59, 6.67, 33.25], [5.74, 8.53, 32.99], [3.69, 11.02, 33.17], [6.79, 10.49, 33.17], [1.24, 9.2, 31.86], [5.32, 6.62, 31.62], [4.01, 9.24, 30.18], [0.76, 7.26, 30.65], [2.99, 10.0, 30.41], [8.29, 10.41, 30.73], [8.29, 6.67, 30.56], [5.16, 9.79, 29.96], [7.2, 7.33, 30.34], [3.89, 7.96, 30.2], [2.2, 11.75, 28.83], [7.27, 9.25, 29.07], [0.29, 8.05, 28.02], [0.59, 10.24, 28.07], [1.1, 9.06, 27.93], [2.35, 8.87, 27.8]], "largest_force_eV_per_A": 0.074}, "notes_on_the_results": {"warnings": ["CaCO₃'s bare levels, and so the dipole, are those of its partly filled plane, and may be far from a real surface's. So may the line-up, where the crystals hardly bond.", "The joined cell has rearranged, moving an atom of Xe in Xe by 1.3 Å, and another search could end elsewhere."]}, "run_times": ["structure search with the learned potential PET-MAD and D3 (258 atoms): 1,591 s on 16 vCPUs (AMD EPYC).", "r²SCAN+rVV10 potentials and edges of a bulk crystal in our DFT code, 2 runs (1 to 10 atoms): 4 to 12 s each on 16 vCPUs (AMD EPYC, Intel Xeon).", "HSE06 band edges of a bulk crystal in our DFT code, 2 runs (1 to 10 atoms): 6 s each on 16 vCPUs (AMD EPYC).", "r²SCAN+rVV10 relaxation of a slab in our DFT code, 5 runs (48 to 258 atoms): 32 to 982 s each on 16 vCPUs (AMD EPYC, Intel Xeon).", "r²SCAN+rVV10 single point of a slab in our DFT code, 2 runs (258 atoms): 165 to 294 s each on 60 vCPUs (AMD EPYC).", "r²SCAN+rVV10 single point of a slab in our DFT code, 3 runs (48 to 210 atoms): 28 to 204 s each on 16 vCPUs (AMD EPYC)."]}